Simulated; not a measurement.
{"material": "amorphous Si₆₉Sr₃₁ oxynitride with 35% N", "family": "silicate, aluminate and oxynitride glasses", "design": {"Al": 0, "Mg": 0, "Sr": 31, "La": 0, "Y": 0, "Sc": 0, "Ta": 0, "Ti": 0, "nitrogen": 35}, "nominal_atomic_percent": {"Si": 28.3, "Sr": 12.71, "O": 38.34, "N": 20.65}, "method": "One small cell of this glass, which a learned potential quenched from the melt. r²SCAN in the DFT code relaxed the atoms without spin, in a cell whose volume the potential had set, and HSE06 was run on the result. A gap lies between a cell's highest filled and lowest empty levels at Γ, so tail and defect states count. The formation energy is from the elements' crystals and O₂ and N₂ molecules, with no correction. The quench is many orders of magnitude faster than any real melt's, and the glass has no hydrogen or pores, so a deposited film may be denser or lighter. This composition may crystallise, unmix or lose nitrogen when it is really melted.", "check_against_measurements": "None of these values has been checked against measurements.", "atoms_in_the_cell": {"N": 16, "O": 30, "Si": 22, "Sr": 10}, "shows_crystalline_order": false, "formation_energy_ev_per_atom": -2.354, "r2scan_gap_ev": 3.265, "hse06_gap_ev": 4.118, "relaxation": {"converged": true, "steps": 6, "energy_change_ev": -0.16, "largest_force_left_ev_per_angstrom": 0.036}, "structure_from_the_learned_potential": {"cubic_cell_side_angstrom": 10.323, "positions_angstrom": {"N": [[1.01, 6.579, 1.179], [0.307, 6.075, 8.445], [4.107, 3.531, 6.664], [9.279, 4.047, 6.601], [1.601, 3.889, 5.028], [2.933, 6.097, 9.458], [0.299, 8.449, 6.124], [9.586, 3.461, 9.319], [3.924, 5.643, 4.887], [1.966, 7.549, 3.921], [10.249, 0.149, 4.254], [10.281, 6.141, 5.569], [9.761, 10.261, 10.073], [2.452, 7.03, 6.773], [0.998, 9.298, 1.896], [8.391, 9.735, 2.162]], "O": [[4.27, 8.456, 5.222], [5.39, 1.193, 5.52], [10.232, 0.608, 6.976], [4.142, 8.438, 8.438], [2.587, 4.992, 2.584], [8.095, 9.762, 5.773], [4.943, 6.049, 7.561], [1.469, 3.589, 7.705], [7.138, 5.971, 2.924], [7.107, 7.519, 7.363], [6.481, 4.901, 5.819], [2.528, 1.495, 6.176], [8.632, 3.918, 4.146], [7.3, 5.01, 8.241], [7.12, 0.335, 10.177], [9.643, 7.907, 3.498], [8.511, 4.482, 1.414], [1.256, 8.369, 9.593], [6.371, 6.829, 9.916], [0.123, 5.205, 3.347], [8.816, 1.977, 1.247], [3.928, 3.13, 3.666], [4.502, 3.498, 1.056], [6.758, 2.722, 7.088], [4.745, 1.211, 8.122], [3.463, 8.088, 1.67], [4.986, 1.149, 2.367], [6.476, 3.334, 2.872], [2.198, 0.45, 10.104], [0.693, 3.738, 1.202]], "Si": [[7.577, 4.146, 6.877], [0.415, 7.508, 4.639], [0.687, 6.91, 6.946], [4.971, 2.756, 2.391], [10.143, 4.527, 4.931], [2.966, 4.406, 4.069], [10.269, 4.303, 8.062], [5.153, 2.118, 6.84], [4.852, 4.986, 6.175], [3.537, 6.963, 8.152], [9.895, 9.548, 2.923], [1.038, 5.108, 2.053], [6.54, 6.447, 8.381], [9.458, 3.353, 0.628], [7.698, 4.462, 2.875], [2.346, 3.066, 6.38], [1.392, 6.712, 9.775], [0.949, 9.784, 0.212], [1.957, 7.888, 2.168], [8.477, 0.359, 0.756], [9.755, 9.96, 5.798], [3.21, 7.245, 5.155]], "Sr": [[2.69, 2.935, 9.853], [4.759, 10.022, 0.191], [2.077, 9.988, 7.655], [8.439, 7.206, 1.11], [3.36, 0.389, 4.123], [4.67, 5.996, 1.186], [7.545, 1.205, 3.946], [5.78, 9.479, 6.922], [8.547, 1.334, 8.327], [7.64, 7.258, 5.021]]}}, "structure_relaxed_by_dft": {"cubic_cell_side_angstrom": 10.323, "positions_angstrom": {"N": [[1.036, 6.543, 1.169], [0.31, 6.058, 8.446], [4.095, 3.541, 6.633], [9.274, 4.041, 6.614], [1.609, 3.875, 5.011], [2.953, 6.094, 9.451], [0.243, 8.446, 6.142], [9.618, 3.429, 9.328], [3.929, 5.679, 4.885], [1.956, 7.552, 3.926], [10.239, 0.156, 4.253], [10.274, 6.131, 5.561], [9.734, 10.215, 10.052], [2.439, 7.051, 6.774], [0.957, 9.253, 1.871], [8.381, 9.74, 2.17]], "O": [[4.248, 8.493, 5.229], [5.352, 1.175, 5.542], [10.267, 0.63, 6.985], [4.142, 8.444, 8.438], [2.593, 4.986, 2.597], [8.091, 9.849, 5.834], [4.931, 6.072, 7.543], [1.458, 3.597, 7.693], [7.2, 5.986, 2.946], [7.116, 7.501, 7.359], [6.473, 4.915, 5.821], [2.529, 1.512, 6.217], [8.647, 3.897, 4.151], [7.265, 4.983, 8.246], [7.093, 0.344, 10.198], [9.622, 7.909, 3.517], [8.542, 4.477, 1.417], [1.279, 8.34, 9.579], [6.38, 6.81, 9.913], [0.121, 5.191, 3.332], [8.832, 1.954, 1.234], [3.973, 3.163, 3.675], [4.478, 3.478, 1.044], [6.758, 2.707, 7.05], [4.75, 1.257, 8.158], [3.471, 8.072, 1.672], [5.001, 1.162, 2.382], [6.5, 3.356, 2.833], [2.186, 0.418, 10.099], [0.716, 3.705, 1.216]], "Si": [[7.561, 4.135, 6.877], [0.402, 7.52, 4.652], [0.665, 6.909, 6.956], [4.992, 2.769, 2.382], [10.146, 4.521, 4.913], [2.982, 4.413, 4.078], [10.261, 4.299, 8.075], [5.139, 2.118, 6.844], [4.847, 5.004, 6.176], [3.537, 6.976, 8.151], [9.882, 9.543, 2.932], [1.047, 5.08, 2.053], [6.547, 6.437, 8.373], [9.47, 3.33, 0.64], [7.729, 4.469, 2.87], [2.334, 3.077, 6.38], [1.408, 6.696, 9.77], [0.926, 9.755, 0.189], [1.962, 7.885, 2.168], [8.465, 0.335, 0.743], [9.758, 10.005, 5.807], [3.196, 7.277, 5.158]], "Sr": [[2.691, 2.874, 9.821], [4.744, 10.039, 0.193], [2.054, 9.969, 7.642], [8.487, 7.241, 1.082], [3.347, 0.473, 4.156], [4.642, 5.979, 1.119], [7.569, 1.205, 3.957], [5.794, 9.498, 6.961], [8.539, 1.306, 8.31], [7.655, 7.299, 5.025]]}}, "run_times": ["a learned potential's quench at 7 K/ps in LAMMPS, 4 melts to a run, 4 runs (397 to 400 atoms): 4,275 to 4,662 s each on 4 vCPUs (AMD EPYC).", "a learned potential's quench of 6 small cells in LAMMPS (78 atoms): 188 s on 4 vCPUs (AMD EPYC).", "r²SCAN relaxation, 6 runs (78 atoms): 23 to 56 s each on 16 vCPUs (AMD EPYC).", "r²SCAN single point, 6 runs (78 atoms): 6 to 10 s each on 16 vCPUs (AMD EPYC).", "HSE06 single point, 6 runs (78 atoms): 14 to 22 s each on 16 vCPUs (AMD EPYC)."]}